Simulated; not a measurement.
{"series": "Paramagnetic Ru as an interstitial, at the charge +1, with S = 1/2", "what_changes": "the host or the site, and with them perhaps the atom that holds the spin", "about": "These values are gathered from the members' own records, and the series may have further members that aren't given here. A pair of members is compared in the methods that have both. The methods disagree on it if two put it in opposite orders, each by more than any stated margin, and it's otherwise too close to tell if one is within that margin. Signs are counted likewise. A percentage is null where the mean size is within the margin. Agreement between methods doesn't show that they're right.", "quantities": [{"quantity": "the isotropic hyperfine coupling of ¹⁰¹Ru, in MHz", "methods_and_checks": ["These are calculated by DFT in VASP, in HSE06, a dielectric-dependent PBE0, r²SCAN and PBEsol, all at HSE06's static structure, with no spin–orbit coupling. Even in the hybrids, a small isotropic part can be off by tens of per cent or more for that reason, as each record's tests on radicals show. Each cell has one k-point. For the same spin density a coupling goes as 1/S. Against measured couplings, HSE06's median error in size was 7% for nuclei other than transition-metal guests' own, which passed our check, and 39% for those, which missed it: d³ and d⁵ ions were too small, and the d⁷ and d⁸ ions of Co, Ni and Cu too large."], "members": [{"member": "Ru_i(+1) in 4H-SiC", "note": "In PBEsol this coupling differs between the one k-point and a mesh by 24% of the larger.", "HSE06": 55.2, "DD-PBE0": 46.0, "r²SCAN": 69.3, "PBEsol": 21.0}, {"member": "Ru_i(+1) in monoclinic HfO₂", "HSE06": -143.0, "DD-PBE0": -142.0, "r²SCAN": -131.0, "PBEsol": -168.0}, {"member": "Ru_i(+1) in silicon", "HSE06": 54.7, "DD-PBE0": 38.5, "r²SCAN": 62.8}, {"member": "Ru_i(+1) in wurtzite GaN", "note": "never the lowest charge. In PBEsol this coupling differs between the one k-point and a mesh by 22% of the larger.", "HSE06": 40.6, "DD-PBE0": 36.9, "r²SCAN": 53.5, "PBEsol": 6.75}, {"member": "Ru_i(+1) in zinc-blende GaAs", "HSE06": 69.6, "DD-PBE0": 52.8, "r²SCAN": 90.0, "PBEsol": 34.6}, {"member": "Ru_i(+1) in α-Al₂O₃", "HSE06": 42.5, "DD-PBE0": 53.7, "r²SCAN": 57.1, "PBEsol": 6.64}]}, {"quantity": "the net spin in the space that is nearer to the guest than to any other atom, in electrons", "methods_and_checks": ["These are calculated by DFT in VASP, in HSE06, a dielectric-dependent PBE0, r²SCAN and PBEsol, all at HSE06's static structure, with no spin–orbit coupling. Even in the hybrids, a small isotropic part can be off by tens of per cent or more for that reason, as each record's tests on radicals show. Each cell has one k-point. For the same spin density a coupling goes as 1/S. Against measured couplings, HSE06's median error in size was 7% for nuclei other than transition-metal guests' own, which passed our check, and 39% for those, which missed it: d³ and d⁵ ions were too small, and the d⁷ and d⁸ ions of Co, Ni and Cu too large."], "members": [{"member": "Ru_i(+1) in 4H-SiC", "HSE06": 0.549, "DD-PBE0": 0.504, "r²SCAN": 0.506, "PBEsol": 0.391}, {"member": "Ru_i(+1) in monoclinic HfO₂", "HSE06": 0.857, "DD-PBE0": 0.853, "r²SCAN": 0.845, "PBEsol": 0.797}, {"member": "Ru_i(+1) in silicon", "HSE06": 0.6, "DD-PBE0": 0.481, "r²SCAN": 0.526, "PBEsol": 0.37}, {"member": "Ru_i(+1) in wurtzite GaN", "note": "never the lowest charge", "HSE06": 0.736, "DD-PBE0": 0.719, "r²SCAN": 0.708, "PBEsol": 0.622}, {"member": "Ru_i(+1) in zinc-blende GaAs", "HSE06": 0.805, "DD-PBE0": 0.722, "r²SCAN": 0.791, "PBEsol": 0.644}, {"member": "Ru_i(+1) in α-Al₂O₃", "HSE06": 0.767, "DD-PBE0": 0.778, "r²SCAN": 0.759, "PBEsol": 0.716}], "agreement": {"margin": 0.02, "all methods": {"on_each_member's_sign": {"agree": 6, "disagree": 0}, "on_each_pair's_order": {"agree": 12, "disagree": 2, "too_close_to_tell": 1}}, "DD-PBE0 against HSE06": {"on_each_member's_sign": {"agree": 6, "disagree": 0}, "on_each_pair's_order": {"agree": 12, "disagree": 2, "too_close_to_tell": 1}, "mean_difference": -0.0428, "mean_absolute_difference_as_percent_of_the_mean_size": 6.5, "mean_absolute_difference_in_changes_between_members_as_percent_of_their_mean_size": 41.9}, "r²SCAN against HSE06": {"on_each_member's_sign": {"agree": 6, "disagree": 0}, "on_each_pair's_order": {"agree": 14, "disagree": 0, "too_close_to_tell": 1}, "mean_difference": -0.0298, "mean_absolute_difference_as_percent_of_the_mean_size": 4.1, "mean_absolute_difference_in_changes_between_members_as_percent_of_their_mean_size": 20.0}, "PBEsol against HSE06": {"on_each_member's_sign": {"agree": 6, "disagree": 0}, "on_each_pair's_order": {"agree": 13, "disagree": 2}, "mean_difference": -0.129, "mean_absolute_difference_as_percent_of_the_mean_size": 17.9, "mean_absolute_difference_in_changes_between_members_as_percent_of_their_mean_size": 56.8}}}]}